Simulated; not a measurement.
{"property": "local vibrational modes of a defect", "host": "β-Si₃N₄", "formula": "Si3N4", "defect": "an interstitial C", "symbol": "C_i", "charge": "+1", "space_group_of_the_host": "P6_3/m", "series": ["Local modes of an interstitial atom in β-Si₃N₄", "Local modes of C_i in β-Si₃N₄, by charge", "Local modes of C_i(+1) across hosts"], "method": "Every value is calculated by DFT, and not measured, in the plane-wave PAW program VASP 6.6.1, and is in the meta-GGA r²SCAN unless it's under another method's name. The cell has 84 sites, on the lattice of r²SCAN in our DFT code, with one mean-value k-point, a cutoff of 500 eV and the PAW files C_GW_new, N_GW_new and Si. Its charge has a uniform background, and its forces no correction for that. Each run began with a rough one in PBEsol, from neutral atoms, whose mismatch in charge can set off a BRMIX warning there. The form and spin that it starts from were the lowest at this charge in HSE06, in a search of many sites, shapes and spins in our DFT code, in which this charge is stable for some Fermi levels. That leaves out states whose carrier spreads into the host's bands. Such a search misses a lower form in about 4% of cases. r²SCAN relaxed that start, and moved the light atom (C#1) by ±0.02 Å along three axes. The other force constants began as the perfect supercell's in r²SCAN, with guessed springs for new bonds. Those that a local mode needs were then calculated, by further moves along it, until at least 95% of it lay along calculated moves. That analysis is by our own code. To compare methods, the screened hybrid HSE06 and the GGAs PBEsol and RPBE were each set to relax the defect in that cell, and to move it there along the highest of those modes, up to three (only the highest of a degenerate set), allowing for a small change in their shape. All keep that one lattice. Each method's own would change its values. There is no dispersion term, spin–orbit coupling, temperature or zero-point expansion of the lattice.", "lab_check": "For modes of heavier atoms, r²SCAN passed a check against 45 measured lines in semiconductors, with none in an oxide. It found no mode for one. Its harmonic values of the rest were 2.0% off on average and 9% at worst, and its changes between defects in one host were 8% off, with the right sign in 269 of the 270 that were over 3%. HSE06 was about 2% off, and PBEsol and RPBE 3 to 4% too low. Over both H and heavier atoms, 45 isotope shifts were 4.6% off. Most of the measured lines were read in abstracts, reviews and tables, and no mode in a gap of the host's bands was among them.", "known_error": "In 95 defects in oxides, nitrides and other crystals with wide gaps, a cell of about twice this size changed local modes by 0.5% on average and 2.6% at most, but for one that relaxed otherwise. A 2×2×2 k-mesh changed those of about 120 defects by 0.2% on average and 3% at most. Harder PAW files at 950 eV changed 115 defects' modes by 0.5% on average and 7% at most. Moving every atom changed three defects' by at most 0.2%. A mode near a band's edge can count as local in one cell and not in another, and one can be missed if it's weakly localised, above all in a gap, or if it lies mostly on a displaced neighbour. Under 1,000 cm⁻¹ HSE06's values, which come from its forces, are now and then rough. ", "definitions": "A local mode here lies outside the perfect crystal's phonon bands (over 1% above their top, or in a gap and 2.5% clear of them), and has at least 30% of its kinetic energy on the light atoms and their neighbours. The defect's other atoms may have modes of their own, which are given apart, and only where they were calculated and lie over 2% above the bands. The point group is that of the atoms within about 3 Å of the defect, to 0.05 Å. Modes that it makes degenerate are given as one, at their mean, since the cell's shape and its k-points can split them, and can lower the point group too. Wavenumbers are harmonic unless they're called anharmonic, and are for each element's commonest isotope. Whether a mode shows in infrared absorption or Raman scattering isn't calculated. A light atom's force constants and own wavenumbers are with every other atom held, along its three principal axes, and aren't lines of a spectrum. Its quartiles are those of the wavenumbers among which its kinetic energy along that axis is shared once all atoms move. Inside the host's bands these are rough, since they rest mostly on the perfect crystal's force constants, and are no sharp lines. A small v is a vacancy.", "structure_in_r²SCAN": {"shape": "One C lies between the sites, with 2 N at 1.36 to 1.53 Å and 1 Si at 1.82 Å. Of the host's other atoms, these have drawn apart: Si–N from 1.73 to 2.60 Å.", "point_group": "C1", "atoms_Å": {"C#1": "0.000 0.000 0.000", "N#2": "0.914 0.339 0.951", "N#3": "0.335 0.139 -1.486", "Si#4": "-1.462 -0.706 0.823"}, "largest_force_left_eV/Å": 0.01}, "electrons_in_r²SCAN": {"net_spin_μB": 1, "moments_in_the_atoms'_spheres_μB": {"C#1": 0.44}, "least_gap_within_one_spin_at_the_k_point_eV": 2.56, "energies_of_other_net_spins_above_it_unrelaxed_eV": {"3 μB": 4.66}}, "top_of_the_host's_phonon_bands_in_r²SCAN": "1121 cm⁻¹, from the force constants of a perfect cell of 168 sites. Those lack the long-range field of the longest longitudinal optical waves, which may lie higher, or in a gap. Without that field a gap among the optical bands can also close, and a mode in it then isn't listed.", "local_modes": [{"r²SCAN_wavenumber_cm⁻¹": 1375, "degeneracy": 1, "lies": "23% above the host's phonon bands", "motion": "It mainly stretches N#2–C#1.", "shares_of_its_kinetic_energy": {"C#1": 0.59, "N#2": 0.37}, "moves_for_a_longest_of_1": {"C#1": "-0.86 -0.31 -0.40", "N#2": "0.56 0.16 0.44", "N#3": "0.09 0.04 -0.04", "Si#4": "0.05 0.03 -0.05"}, "changes_of_bonds_with_those_moves": {"C#1–N#2": 1.66, "C#1–N#3": -0.1, "C#1–Si#4": -0.71}, "direction_of_C#1's_move": "67° from the c axis", "isotopes_in_r²SCAN": [{"change": "¹³C in place of ¹²C at C#1", "wavenumber_cm⁻¹": 1344, "shift_cm⁻¹": -31.6}, {"change": "¹⁵N in place of ¹⁴N at N#2", "wavenumber_cm⁻¹": 1359, "shift_cm⁻¹": -16.8}], "by_method_cm⁻¹": {"r²SCAN": 1375, "HSE06": 1398, "PBEsol": 1349, "RPBE": 1343}, "methods'_range_as_%_of_their_mean": 4.0}, {"r²SCAN_wavenumber_cm⁻¹": 753, "degeneracy": 1, "lies": "in the gap between the host's phonon bands, from 735 to 854 cm⁻¹, but so near them that the longest longitudinal optical waves, which the cell lacks, may reach it", "motion": "It's mostly a motion of other atoms, with under a tenth of its kinetic energy on C#1.", "shares_of_its_kinetic_energy": {"N#3": 0.42, "C#1": 0.06, "N#2": 0.05, "Si#4": 0.03}, "moves_for_a_longest_of_1": {"C#1": "0.10 -0.03 0.37", "N#2": "0.14 0.12 0.27", "N#3": "-0.71 -0.36 -0.61", "Si#4": "0.09 0.06 -0.16"}, "changes_of_bonds_with_those_moves": {"C#1–N#3": 0.74, "C#1–Si#4": -0.27}, "isotopes_in_r²SCAN": [{"change": "¹³C in place of ¹²C at C#1", "no_value": "It then mixes with other modes, or no longer counts as local."}, {"change": "¹⁵N in place of ¹⁴N at N#3", "no_value": "It then mixes with other modes, or no longer counts as local."}], "by_method_cm⁻¹": {"r²SCAN": 753, "HSE06": 773, "PBEsol": 744, "RPBE": 743}, "methods'_range_as_%_of_their_mean": 3.9}], "light_atoms_in_r²SCAN": [{"atom": "C#1", "neighbours_Å": {"N#2": 1.362, "N#3": 1.53, "Si#4": 1.82}, "principal_axes": [{"axis": "-0.91 -0.32 -0.27", "force_constant_eV/Å²": 56.9, "own_wavenumber_cm⁻¹": 1135, "quartiles_cm⁻¹": [690, 1380, 1380]}, {"axis": "-0.22 -0.18 0.96", "force_constant_eV/Å²": 27.3, "own_wavenumber_cm⁻¹": 786, "quartiles_cm⁻¹": [470, 880, 970]}, {"axis": "-0.36 0.93 0.09", "force_constant_eV/Å²": 8.32, "own_wavenumber_cm⁻¹": 434, "quartiles_cm⁻¹": [350, 440, 490]}]}], "bonds_by_method_Å": {"C#1–N#2": {"r²SCAN": 1.362, "HSE06": 1.361, "PBEsol": 1.366, "RPBE": 1.37}}, "host_crystal": {"primitive_cell_Å": ["0.0000 0.0000 -2.9061", "3.8027 -6.5865 0.0000", "-7.6055 0.0000 0.0000"], "supercell_matrices": {"84 sites": [[2, 1, 0], [2, -1, -1], [-2, 0, -1]]}}, "run_times": ["r²SCAN relaxation, force constants and local modes, in VASP, in the small cell (85 atoms): 2,392 s on 16 vCPUs (AMD EPYC).", "HSE06 relaxation and displacements, in VASP, in the small cell (85 atoms): 1,167 s on 32 vCPUs (Intel Xeon).", "PBEsol relaxation and displacements, in VASP, in the small cell (85 atoms): 636 s on 16 vCPUs (AMD EPYC).", "RPBE relaxation and displacements, in VASP, in the small cell (85 atoms): 319 s on 16 vCPUs (Intel Xeon).", "r²SCAN single point at another spin, in VASP, in the small cell (85 atoms): 103 s on 16 vCPUs (AMD EPYC)."]}